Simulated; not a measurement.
{"material": "Fm-3m PbTe(100) on Fm-3m ScN(100)", "family": "junctions of semiconductors and insulators", "design": {"substrate": "ScN", "film": "PbTe", "fit": 1}, "method": "One abrupt interface between two stoichiometric slabs in vacuum, at 0 K, with the film strained to the substrate. Indices are on the axes of each space group's standard setting. Each crystal was relaxed beforehand in r²SCAN+rVV10 in VASP. The learned potential PET-MAD ranked its faces and endings, and with D3 chose the arrangement, and but for magnetic metals and some other magnets set the film's thinning and inner displacements and each slab's far face, which DFT holds as they are. r²SCAN+rVV10 in our DFT code (PAW, 480 eV, dipole correction) relaxed up to 6 Å on each side of the interface, and the same atoms of each slab alone, for up to three pairs of endings. The values are those of the pair with the highest work of separation less the cost of its two cuts, which is the potential's less what the bare slabs gain in DFT. Band edges are those of the unstrained bulk crystals in HSE06, plus any spin–orbit shift, lined up by the atoms' potentials in each slab's middle, and followed to the interface along any field there. The spin–orbit shifts of PbTe are HSE06's own, on that build. They're how far the whole zone's edges move, against the mean potential, when the coupling is turned on.", "check_against_measurements": {"summary": "The valence offsets were compared with published measurements on 103 pairs, whatever face was measured, and the conduction offsets on 40, many of them derived from measured gaps. They were 0.91 and 0.93 eV off (root mean square). Half of the valence offsets were within 0.38 eV, but 19 missed by over 1 eV, and the worst by 3.9 eV. Sorted afterwards, those with a face that is said to be made neutral by a partly filled plane, or with a warning of a field, did no better than predicting no change, and those with a gap of over 6 eV were about 1.2 eV off. The work and the dipole are unchecked. About a fifth of the library was added after this comparison: most of its magnets, ordered alloys and semimetals, every crystal of over 24 atoms, and those with Pr, Nd or a noble gas.", "properties": {"valence offset": {"bar": "missed, with a mean error in a change of 0.92 eV, against a bar of 0.35 and 1.76 for predicting no change", "least_change_taken_as_resolved": "0.95 eV"}, "conduction offset": {"bar": "missed, with a mean error in a change of 0.70 eV, against a bar of 0.35 and 1.42 for predicting no change", "least_change_taken_as_resolved": "0.95 eV"}}}, "known_limit": "Our DFT code often warns that a k-mesh, which is shifted off Γ, lacks the crystal's symmetry. For 107 bulk crystals with that warning, the HSE06 gaps were within 0.1 eV of VASP's. Its effect on the slabs is untested.", "warnings": ["Nothing tests how far the two crystals would react in time, or whether this interface could be grown. Other faces, endings or oxygen contents can give very different values."], "caution": "Some of these results are doubtful; see the notes after them.", "substrate": {"formula": "ScN", "space_group": "Fm-3m", "lattice_lengths_A": [4.503, 4.503, 4.503], "face": "(100)", "cells_in_the_ending": 1, "outer_planes_before_relaxing": "ScN, ScN at 2.3 Å", "on_the_relaxed_bare_face": "each element's outermost atom lies at a depth of 0.0 Å for N and 0.0 Å for Sc", "hse06_gap_eV": 0.92, "r2scan_rvv10_gap_without_spin_orbit_coupling_eV": 0.32, "spin_orbit_coupling_included": false, "bare_ionisation_energy_eV": 4.22, "bare_electron_affinity_eV": 3.3}, "film": {"formula": "PbTe", "space_group": "Fm-3m", "lattice_lengths_A": [6.508, 6.508, 6.508], "face": "(100)", "cells_in_the_ending": 1, "outer_planes_before_relaxing": "PbTe, PbTe at 3.3 Å", "on_the_relaxed_bare_face": "each element's outermost atom lies at a depth of 0.0 Å for Te and 0.2 Å for Pb", "note": "The lattice lengths are the unstrained crystal's, and the bare levels the strained film's.", "hse06_gap_eV": 0.2, "r2scan_rvv10_gap_without_spin_orbit_coupling_eV": 1.03, "spin_orbit_coupling_included": true, "bare_ionisation_energy_eV": 4.67, "bare_electron_affinity_eV": 4.47}, "fit": "1 cell of PbTe(100) on 2 of ScN(100), with [01-1] along [001], in 20.3 Å² and 54 atoms; the film is strained by −2.1% and −2.1% in the plane and +0.3% along its normal", "values": {"valence_offset_eV": -0.22, "conduction_offset_eV": -0.94, "work_of_separation_J_per_m2": 0.56, "shortest_distance_across_A": 3.27, "interface_dipole_eV": 0.23, "alignment": "a broken gap (type III), with the lower conduction edge in PbTe and the higher valence edge in ScN"}, "standard_errors": {}, "definitions": {"valence_offset_eV": "The film's valence edge less the substrate's.", "conduction_offset_eV": "The film's conduction edge less the substrate's.", "work_of_separation_J_per_m2": "The energy to part the interface into two relaxed slabs, with the film still strained.", "shortest_distance_across_A": "The shortest distance between an atom of the substrate and one of the film.", "interface_dipole_eV": "How far joining raises the film's levels against the substrate's, from where a common vacuum level puts them."}, "search": ["the learned potential PET-MAD, with D3's dispersion, relaxed 32 placings, and has a work of separation of 0.74 J/m² for this one", "ScN ends, before relaxing and in one cell of its face, in ScN, ScN at 2.3 Å", "PbTe ends, before relaxing and in one cell of its face, in PbTe, PbTe at 3.3 Å"], "other_endings": [], "bonding": "shortest distance across 3.27 Å (Te–Sc, the film's atom first); contacts within 1.17 times their covalent radii and 0.7 Å of both atoms' shortest: Te–Sc 4.9 per nm² at 3.27 Å, Pb–Sc 4.9 per nm² at 3.32 Å", "structure": {"cell_A": [[3.184, 3.184, 0.0], [-3.184, 3.184, 0.0], [0.0, 0.0, 56.0]], "symbols": "Sc N Sc N Sc N Sc N Sc N Sc N Sc N Sc N Sc N Sc N Sc N Sc N Sc N Sc N Sc N Sc N Sc N Sc N Sc N Sc N Pb Te Pb Te Pb Te Pb Te Pb Te Pb Te Pb Te", "substrate_atoms": 40, "positions_from_the_learned_potential_A": [[-1.59, 4.78, 6.65], [0.0, 6.37, 6.62], [-3.18, 3.18, 8.82], [1.59, 1.59, 8.8], [1.59, 1.59, 11.04], [0.0, 0.0, 11.04], [0.0, 0.0, 13.29], [1.59, 1.59, 13.29], [1.59, 1.59, 15.54], [0.0, 0.0, 15.54], [0.0, 6.37, 17.79], [-1.59, 4.78, 17.79], [1.59, 1.59, 20.05], [-3.18, 3.18, 20.05], [3.18, 3.18, 22.26], [1.59, 1.6, 22.25], [-1.59, 4.78, 24.49], [-3.18, 3.18, 24.5], [0.0, 6.36, 26.64], [1.58, 1.61, 26.66], [1.59, 4.78, 6.65], [0.0, 3.18, 6.62], [0.0, 3.18, 8.82], [1.59, 4.78, 8.8], [-1.59, 1.59, 11.04], [-0.0, 3.18, 11.04], [0.0, 3.18, 13.29], [1.59, 4.78, 13.29], [1.59, 4.78, 15.54], [0.0, 3.18, 15.54], [0.0, 3.18, 17.79], [1.59, 4.78, 17.79], [1.59, 4.78, 20.05], [0.0, 3.18, 20.05], [-0.0, 3.18, 22.27], [-1.59, 1.59, 22.26], [-1.59, 1.59, 24.49], [-0.0, 3.19, 24.5], [0.0, 3.18, 26.72], [-1.58, 1.59, 26.68], [-0.41, 0.44, 49.19], [-0.41, 3.62, 49.38], [-0.42, 3.63, 46.23], [-0.41, 0.44, 46.1], [-0.42, 0.44, 42.83], [-0.42, 3.63, 42.83], [-0.42, 3.63, 39.57], [-0.42, 0.44, 39.57], [-0.42, 0.44, 36.3], [-0.42, 3.63, 36.3], [-0.39, 3.6, 33.04], [-0.4, 0.42, 32.96], [-0.58, 0.62, 29.83], [-0.45, 3.67, 29.89]], "relaxed_positions_A": [[-1.59, 4.78, 6.65], [0.0, 6.37, 6.62], [-3.18, 3.18, 8.82], [1.59, 1.59, 8.8], [1.59, 1.59, 11.04], [0.0, 0.0, 11.04], [0.0, 0.0, 13.29], [1.59, 1.59, 13.29], [1.59, 1.59, 15.54], [0.0, 0.0, 15.54], [0.0, 6.37, 17.79], [-1.59, 4.78, 17.79], [1.59, 1.59, 20.05], [-3.18, 3.18, 20.05], [3.19, 3.18, 22.28], [1.59, 1.59, 22.27], [-1.59, 4.77, 24.53], [-3.18, 3.18, 24.53], [0.01, 6.36, 26.69], [1.58, 1.6, 26.69], [1.59, 4.78, 6.65], [0.0, 3.18, 6.62], [0.0, 3.18, 8.82], [1.59, 4.78, 8.8], [-1.59, 1.59, 11.04], [0.0, 3.18, 11.04], [0.0, 3.18, 13.29], [1.59, 4.78, 13.29], [1.59, 4.78, 15.54], [0.0, 3.18, 15.54], [0.0, 3.18, 17.79], [1.59, 4.78, 17.79], [1.59, 4.78, 20.05], [0.0, 3.18, 20.05], [0.0, 3.18, 22.29], [-1.59, 1.59, 22.28], [-1.58, 1.59, 24.53], [0.0, 3.18, 24.53], [0.01, 3.17, 26.76], [-1.57, 1.58, 26.73], [-0.42, 0.45, 49.21], [-0.42, 3.63, 49.4], [-0.43, 3.64, 46.24], [-0.43, 0.45, 46.12], [-0.43, 0.45, 42.85], [-0.43, 3.64, 42.85], [-0.43, 3.64, 39.58], [-0.43, 0.45, 39.58], [-0.43, 0.45, 36.32], [-0.43, 3.64, 36.32], [-0.43, 3.64, 33.06], [-0.43, 0.46, 32.98], [-0.69, 0.72, 29.85], [-0.54, 3.75, 29.93]], "largest_force_eV_per_A": 0.048}, "notes_on_the_results": {"warnings": ["Spin–orbit coupling may close or invert PbTe's gap, so its edges may be out by a few tenths of an eV.", "The gap is broken only by edges that were corrected afterwards, with no charge allowed to follow.", "The comparison with measurements had no search of the whole zone, and took every spin–orbit shift from r²SCAN, so it doesn't test how the edges of PbTe are found here."]}, "run_times": ["structure search with the learned potential PET-MAD and D3 (54 atoms): 96 s on 16 vCPUs (AMD EPYC).", "r²SCAN+rVV10 potentials and edges of a bulk crystal in our DFT code, 2 runs (2 atoms): 3 to 8 s each on 16 vCPUs (AMD EPYC, Intel Xeon).", "HSE06 band edges of a bulk crystal in our DFT code, 2 runs (2 atoms): 4 to 7 s each on 16 vCPUs (AMD EPYC).", "r²SCAN+rVV10 relaxation of a slab in our DFT code, 3 runs (14 to 54 atoms): 35 to 142 s each on 16 vCPUs (AMD EPYC, Intel Xeon).", "r²SCAN+rVV10 single point of a slab in our DFT code, 3 runs (14 to 54 atoms): 10 to 82 s each on 16 vCPUs (AMD EPYC).", "HSE06 band edges of ScN, at listed points and over the zone, in our DFT code (2 atoms): 10 s on 16 vCPUs (AMD EPYC).", "HSE06 band edges of PbTe, at listed points and over the zone, in our DFT code (2 atoms): 8 s on 16 vCPUs (AMD EPYC).", "HSE06 band edges of PbTe over the zone, without and with spin–orbit coupling, each started from r²SCAN, in our DFT code (2 atoms): 23 s on 16 vCPUs (Intel Xeon)."]}